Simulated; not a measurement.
{"formula": "Fr5H3Br2", "space_group": "C2/m", "property": "relaxed structure and formation energy", "method": {"name": "r²SCAN+rVV10", "program": "dft", "known_error": "On compounds with a large volume per atom in our tests, it missed measured formation enthalpies by 0.06 eV per atom and volumes by 1.7% on average."}, "notes": ["The values with spin–orbit coupling rest on a further run, with no atom moved. All the others leave it out.", "The hull is built from a list of measured and predicted phases of these elements, in the same method. Most of those were relaxed by a learned potential and then loosely by DFT, which in a few left the potential's cell as it was.", "The formation energy leaves out zero-point energy, which matters with so much hydrogen.", "A label such as Fr1 counts that element's sites, in the structure's order.", "Our list of phases has no other structure of this formula, so none was compared.", "Nearly all the compounds of Fr from which the hull is built are copies of like elements' compounds, so a missing competing phase is likelier than usual.", "Francium has no stable isotope, so this crystal is radioactive.", "The gap in r²SCAN+rVV10 is typically 20 to 30% too narrow, by our tests."], "structure": {"cell": {"a": 16.983, "b": 4.777, "c": 12.08, "beta": 125.43}, "sites": [["Fr", "2a", 0, 0, 0], ["Fr", "4i", 0.0829, 0, 0.4123], ["Fr", "4i", 0.3043, 0, 0.1869], ["H", "2d", 0, 0.5, 0.5], ["H", "4i", 0.1155, 0, 0.8756], ["Br", "4i", 0.3295, 0, 0.7315]], "relaxed_in": "r²SCAN+rVV10", "before_relaxation": {"source": "a guess, made by putting other elements into another crystal's structure, with its cell estimated from like compounds, by learned potentials and a fit to DFT's volumes", "space_group": "C2/m", "cell": {"a": 17.123, "b": 4.934, "c": 12.318, "beta": 125.02}, "sites": [["Fr", "2a", 0, 0, 0], ["Fr", "4i", 0.0827, 0, 0.408], ["Fr", "4i", 0.3022, 0, 0.1868], ["H", "2d", 0, 0.5, 0.5], ["H", "4i", 0.1162, 0, 0.8734], ["Br", "4i", 0.329, 0, 0.733]]}}, "values": {"formation_energy_eV_per_atom": -0.899, "energy_above_hull_meV_per_atom": 34, "band_gap_eV": 2.8, "gap_is_direct": false, "least_direct_gap_eV": 2.92, "density_g_per_cm3": 5.31, "volume_Å3_per_atom": 39.93, "magnetic_order": "none", "formation_energy_with_spin_orbit_eV_per_atom": -0.902, "band_gap_with_spin_orbit_eV": 2.79, "least_direct_gap_with_spin_orbit_eV": 2.91, "dimensions_of_bonding": 3, "is_polar": false, "nearest_neighbours_Å": {"Fr–H": 3.05, "Fr–Br": 3.7}, "neighbours": {"Fr1": "2 H at 3.09 Å (180° apart) and 4 Br at 3.70 Å [FrH₂Br₄ octahedron, angles 80 to 100°]", "Fr2": "3 H (1 at 3.14 and 2 at 3.25 Å) and 3 Br (1 at 3.70 and 2 at 3.73 Å) [FrH₃Br₃ octahedron, angles 80 to 96°]", "Fr3": "4 H (2 at 3.05, 1 at 3.23 and 1 at 3.28 Å) and 2 Br at 3.80 Å (Br–Fr–Br 78°) [FrH₄Br₂ octahedron, angles 78 to 103°]", "H1": "6 Fr (4 at 3.25 and 2 at 3.28 Å)", "H2": "5 Fr at 3.05 to 3.23 Å", "Br": "7 Fr (3 at 3.70, 2 at 3.73 and 2 at 3.80 Å)"}, "lowest_mixture_of_other_formulas": [{"formula": "FrH", "space_group": "Fm-3m", "share_of_atoms": 0.6, "formation_energy_eV_per_atom": -0.226, "structure_is_by_analogy": true}, {"formula": "FrBr", "space_group": "Pm-3m", "share_of_atoms": 0.4, "formation_energy_eV_per_atom": -1.992, "structure_is_by_analogy": true}], "energy_above_that_mixture_meV_per_atom": 34}, "notes_on_the_results": {"notes": ["DFT reaches this structure both by itself and after a learned potential has taken the relaxation's first steps. No distortion of lower symmetry was looked for, except any that an order of spins or orbitals brings, so the crystal may be unstable against one.", "The formation energy is relative to bcc Fr (a calculated form, as the solid has never been made), H₂ molecules and solid Br₂.", "The relaxed crystal is itself among the listed phases, one built by analogy with a form of Cs₅H₃Br₂.", "No moments survive from a start with parallel spins.", "The band gap is indirect, from the zone-boundary point k = (0.5, 0.5, 0) to the zone-boundary point k = (1, 0, −0.5). The least direct gap lies at the zone-boundary point k = (0.5, 0.5, 0). Here k is in the reciprocal axes of the conventional cell."]}, "run_times": {"relaxation_and_ground_state": ["The learned potential PET-MAD, first guess at the structure, which DFT may not use (10 atoms): 15 s on 4 vCPUs (Intel Xeon).", "r²SCAN+rVV10 single point, 3 runs (10 atoms, 24 k-points): from 47 s to 2.8 min (spin-polarised) on 4 vCPUs (Intel Xeon), summing to 5.4 min.", "r²SCAN+rVV10 relaxation, 3 runs (10 atoms): from 13 s (108 k-points, 2 steps) to 88 s (24 k-points, 9 steps) on 16 vCPUs, summing to 3.0 min.", "r²SCAN+rVV10 single point with band energies, 2 runs (10 atoms, 24 k-points): 8 s (bands at 53 k-points) and 9 s (bands at 75 k-points) on 16 vCPUs (AMD EPYC).", "r²SCAN+rVV10+SOC single point with band energies (10 atoms, 24 k-points, bands at 11 k-points): 25 s on 16 vCPUs (AMD EPYC).", "Together these used 82 vCPU-minutes."]}}